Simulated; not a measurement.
{"material": "I-42d AgInTe₂(110) on R-3m Bi₂Te₃(0001)", "family": "junctions of semiconductors and insulators", "design": {"substrate": "Bi2Te3", "film": "AgInTe2", "fit": 1}, "method": "One abrupt interface between two stoichiometric slabs in vacuum, at 0 K, with the film strained to the substrate. Indices are on the axes of each space group's standard setting. Each crystal was relaxed beforehand in r²SCAN+rVV10 in VASP. The learned potential PET-MAD ranked its faces and endings, and with D3 chose the arrangement, and but for magnetic metals and some other magnets set the film's thinning and inner displacements and each slab's far face, which DFT holds as they are. r²SCAN+rVV10 in our DFT code (PAW, 480 eV, dipole correction) relaxed up to 6 Å on each side of the interface, and the same atoms of each slab alone, for up to three pairs of endings. The values are those of the pair with the highest work of separation less the cost of its two cuts, which is the potential's less what the bare slabs gain in DFT. Band edges are those of the unstrained bulk crystals in HSE06, plus any spin–orbit shift, lined up by the atoms' potentials in each slab's middle, and followed to the interface along any field there. The spin–orbit shifts of Bi₂Te₃ are HSE06's own, on that build. They're how far the whole zone's edges move, against the mean potential, when the coupling is turned on. The spin–orbit shifts of AgInTe₂ are from r²SCAN in VASP.", "check_against_measurements": {"summary": "The valence offsets were compared with published measurements on 103 pairs, whatever face was measured, and the conduction offsets on 40, many of them derived from measured gaps. They were 0.91 and 0.93 eV off (root mean square). Half of the valence offsets were within 0.38 eV, but 19 missed by over 1 eV, and the worst by 3.9 eV. Sorted afterwards, those with a face that is said to be made neutral by a partly filled plane, or with a warning of a field, did no better than predicting no change, and those with a gap of over 6 eV were about 1.2 eV off. The work and the dipole are unchecked. About a fifth of the library was added after this comparison: most of its magnets, ordered alloys and semimetals, every crystal of over 24 atoms, and those with Pr, Nd or a noble gas.", "properties": {"valence offset": {"bar": "missed, with a mean error in a change of 0.92 eV, against a bar of 0.35 and 1.76 for predicting no change", "least_change_taken_as_resolved": "0.95 eV"}, "conduction offset": {"bar": "missed, with a mean error in a change of 0.70 eV, against a bar of 0.35 and 1.42 for predicting no change", "least_change_taken_as_resolved": "0.95 eV"}}}, "known_limit": "Our DFT code often warns that a k-mesh, which is shifted off Γ, lacks the crystal's symmetry. For 107 bulk crystals with that warning, the HSE06 gaps were within 0.1 eV of VASP's. Its effect on the slabs is untested.", "warnings": ["Nothing tests how far the two crystals would react in time, or whether this interface could be grown. Other faces, endings or oxygen contents can give very different values."], "caution": "Some of these results are doubtful; see the notes after them.", "substrate": {"formula": "Bi2Te3", "space_group": "R-3m", "lattice_lengths_A": [4.393, 4.393, 31.582], "face": "(0001)", "cells_in_the_ending": 1, "outer_planes_before_relaxing": "Te, Bi at 1.7 Å", "on_the_relaxed_bare_face": "each element's outermost atom lies at a depth of 0.0 Å for Te and 1.7 Å for Bi", "hse06_gap_eV": 0.08, "r2scan_rvv10_gap_without_spin_orbit_coupling_eV": 0.72, "spin_orbit_coupling_included": true, "bare_ionisation_energy_eV": 5.3, "bare_electron_affinity_eV": 5.21}, "film": {"formula": "AgInTe2", "space_group": "I-42d", "lattice_lengths_A": [6.496, 6.496, 12.691], "face": "(110)", "cells_in_the_ending": 1, "outer_planes_before_relaxing": "AgInTe₂, AgInTe₂ at 2.3 Å", "on_the_relaxed_bare_face": "each element's outermost atom lies at a depth of 0.0 Å for Te, 1.1 Å for In and 1.2 Å for Ag", "note": "The lattice lengths are the unstrained crystal's, and the bare levels the strained film's.", "hse06_gap_eV": 0.8, "r2scan_rvv10_gap_without_spin_orbit_coupling_eV": 0.55, "spin_orbit_coupling_included": true, "bare_ionisation_energy_eV": 5.24, "bare_electron_affinity_eV": 4.44}, "fit": "2 cells of AgInTe₂(110) on 7 of Bi₂Te₃(0001), with [1-1-1] along [10-10], in 117.0 Å² and 185 atoms; the film is strained by +4.7% and −4.2% in the plane and +0.6% along its normal", "values": {"valence_offset_eV": null, "conduction_offset_eV": null, "work_of_separation_J_per_m2": 0.18, "shortest_distance_across_A": 3.36, "interface_dipole_eV": null, "alignment": null}, "standard_errors": {}, "definitions": {"valence_offset_eV": "The film's valence edge less the substrate's.", "conduction_offset_eV": "The film's conduction edge less the substrate's.", "work_of_separation_J_per_m2": "The energy to part the interface into two relaxed slabs, with the film still strained.", "shortest_distance_across_A": "The shortest distance between an atom of the substrate and one of the film.", "interface_dipole_eV": "How far joining raises the film's levels against the substrate's, from where a common vacuum level puts them."}, "search": ["the learned potential PET-MAD, with D3's dispersion, relaxed 32 placings, and has a work of separation of 0.18 J/m² for this one", "Bi₂Te₃ ends, before relaxing and in one cell of its face, in Te, Bi at 1.7 Å", "AgInTe₂ ends, before relaxing and in one cell of its face, in AgInTe₂, AgInTe₂ at 2.3 Å"], "other_endings": [], "bonding": "shortest distance across 3.36 Å (In–Te, the film's atom first); contacts within 1.17 times their covalent radii and 0.7 Å of both atoms' shortest: none", "structure": {"cell_A": [[0.0, 7.609, 0.0], [-15.376, -3.805, 0.0], [0.0, 0.0, 67.2]], "symbols": "Te Bi Te Bi Te Te Bi Te Bi Te Te Bi Te Bi Te Te Bi Te Bi Te Te Bi Te Bi Te Te Bi Te Bi Te Te Bi Te Bi Te Te Bi Te Bi Te Te Bi Te Bi Te Te Bi Te Bi Te Te Bi Te Bi Te Te Bi Te Bi Te Te Bi Te Bi Te Te Bi Te Bi Te Te Bi Te Bi Te Te Bi Te Bi Te Te Bi Te Bi Te Te Bi Te Bi Te Te Bi Te Bi Te Te Bi Te Bi Te Te Bi Te Bi Te Te Ag In Te Te Ag In Te Te Ag In Te Te Ag In Te Te Ag In Te Te Ag In Te Te Ag In Te Te Ag In Te Te Ag In Te Te Ag In Te Te Ag In Te Te Ag In Te Te Ag In Te Te Ag In Te Te Ag In Te Te Ag In Te Te Ag In Te Te Ag In Te Te Ag In Te Te Ag In Te", "substrate_atoms": 105, "positions_from_the_learned_potential_A": [[-13.17, 0.0, 7.04], [-10.98, 1.27, 8.75], [-13.18, 2.54, 10.81], [-13.18, 0.0, 12.85], [-10.98, 1.27, 14.57], [-13.18, 2.54, 17.58], [-10.98, 3.8, 19.3], [-10.98, 1.27, 21.34], [-13.18, 2.54, 23.38], [-10.98, 3.8, 25.1], [-10.98, 1.27, 28.11], [-13.18, 2.54, 29.83], [-13.17, -0.03, 31.96], [-10.94, 1.27, 34.0], [-13.15, 2.51, 35.83], [-8.78, 0.0, 7.04], [-6.58, 1.27, 8.75], [-8.78, 2.54, 10.81], [-8.79, 0.0, 12.85], [-6.59, 1.27, 14.57], [-8.79, 2.54, 17.58], [-6.59, 3.8, 19.3], [-6.59, 1.27, 21.34], [-8.79, 2.54, 23.38], [-6.59, 3.8, 25.1], [-6.59, 1.27, 28.11], [-8.79, 2.54, 29.83], [-8.83, 0.05, 31.85], [-6.55, 1.3, 33.81], [-8.67, 2.62, 35.53], [-10.98, 3.81, 7.04], [-8.78, 5.08, 8.75], [-10.98, -1.26, 10.81], [-10.98, 3.8, 12.85], [-8.79, 5.07, 14.57], [-10.98, -1.27, 17.58], [-8.79, -0.0, 19.3], [-8.79, 5.07, 21.34], [-10.98, -1.27, 23.38], [-8.79, -0.0, 25.1], [-8.79, 5.07, 28.11], [-10.98, -1.27, 29.83], [-11.02, 3.79, 31.9], [-8.79, 5.11, 33.82], [-10.88, -1.29, 35.68], [-4.39, 0.0, 7.04], [-2.19, 1.27, 8.75], [-4.39, 2.54, 10.81], [-4.39, 0.0, 12.85], [-2.2, 1.27, 14.57], [-4.39, 2.54, 17.58], [-2.2, 3.8, 19.3], [-2.2, 1.27, 21.34], [-4.39, 2.54, 23.38], [-2.2, 3.8, 25.1], [-2.2, 1.27, 28.11], [-4.39, 2.54, 29.83], [-4.4, -0.03, 31.82], [-2.22, 1.22, 33.91], [-4.41, 2.5, 35.62], [-6.58, 3.81, 7.04], [-4.39, 5.08, 8.75], [-6.59, -1.26, 10.81], [-6.59, 3.8, 12.85], [-4.39, 5.07, 14.57], [-6.59, -1.27, 17.58], [-4.39, -0.0, 19.3], [-4.39, 5.07, 21.34], [-6.59, -1.27, 23.38], [-4.39, -0.0, 25.1], [-4.39, 5.07, 28.11], [-6.59, -1.27, 29.83], [-6.59, 3.84, 31.79], [-4.43, 5.05, 33.92], [-6.64, -1.18, 35.52], [-15.37, -3.8, 7.04], [-13.17, -2.53, 8.75], [-15.37, -1.26, 10.81], [-15.38, -3.8, 12.85], [-13.18, -2.54, 14.57], [-15.38, -1.27, 17.58], [-13.18, -0.0, 19.3], [-13.18, -2.54, 21.34], [-15.38, -1.27, 23.38], [-13.18, -0.0, 25.1], [-13.18, -2.54, 28.11], [-0.0, 2.54, 29.83], [-15.35, 3.78, 31.92], [-13.17, -2.49, 34.02], [-0.11, 2.48, 35.67], [-2.19, 3.81, 7.04], [-15.37, 1.27, 8.75], [-2.19, 6.34, 10.81], [-2.2, 3.8, 12.85], [-0.0, 5.07, 14.57], [-2.2, 6.34, 17.58], [-0.0, 7.61, 19.3], [-0.0, 5.07, 21.34], [-2.2, 6.34, 23.38], [-0.0, 7.61, 25.1], [-15.38, 1.27, 28.11], [-2.2, 6.34, 29.83], [-2.16, 3.8, 31.91], [-0.05, 5.02, 33.99], [-2.27, 6.28, 35.64], [-5.9, 1.28, 59.62], [-4.24, 3.72, 58.92], [-0.82, 6.2, 59.01], [-1.84, 3.96, 60.16], [-6.02, 5.05, 57.33], [-1.27, 3.2, 57.56], [-4.9, 0.02, 57.35], [-2.1, 0.4, 57.32], [-2.13, 4.12, 55.06], [-1.05, 6.71, 55.07], [-4.95, 3.85, 55.03], [-5.94, 1.22, 55.02], [-2.09, 0.26, 52.76], [-4.89, 0.06, 52.72], [-1.11, 2.9, 52.75], [-5.97, 5.07, 52.72], [-5.97, 1.26, 50.44], [-4.89, 3.86, 50.45], [-1.11, 6.71, 50.41], [-2.1, 4.07, 50.4], [-5.94, 5.02, 48.14], [-1.05, 2.91, 48.09], [-4.95, 0.05, 48.13], [-2.13, 0.31, 48.1], [-2.13, 4.12, 45.82], [-1.05, 6.71, 45.83], [-4.95, 3.85, 45.79], [-5.94, 1.22, 45.78], [-2.09, 0.26, 43.52], [-4.89, 0.06, 43.47], [-1.11, 2.9, 43.51], [-5.97, 5.07, 43.48], [-6.02, 1.29, 41.22], [-5.02, 4.0, 41.11], [-1.02, 6.7, 41.19], [-2.13, 4.11, 41.19], [-5.62, 4.8, 38.56], [-0.41, 2.76, 39.57], [-4.68, -0.45, 39.54], [-2.08, 0.39, 38.96], [-13.59, 3.18, 59.62], [-11.92, -1.99, 58.92], [-8.51, 0.5, 59.01], [-9.53, -1.74, 60.16], [-13.7, -0.66, 57.33], [-8.96, 5.1, 57.56], [-12.58, 1.92, 57.35], [-9.78, 2.3, 57.32], [-9.82, -1.59, 55.06], [-8.74, 1.01, 55.07], [-12.64, -1.85, 55.03], [-13.63, 3.12, 55.02], [-9.78, 2.17, 52.76], [-12.58, 1.96, 52.72], [-8.79, 4.8, 52.75], [-13.66, -0.64, 52.72], [-13.66, 3.17, 50.44], [-12.58, -1.85, 50.45], [-8.79, 1.0, 50.41], [-9.78, -1.64, 50.4], [-13.63, -0.69, 48.14], [-8.74, 4.81, 48.09], [-12.64, 1.95, 48.13], [-9.82, 2.22, 48.1], [-9.82, -1.59, 45.82], [-8.74, 1.01, 45.83], [-12.64, -1.85, 45.79], [-13.63, 3.12, 45.78], [-9.78, 2.17, 43.52], [-12.58, 1.96, 43.47], [-8.79, 4.8, 43.51], [-13.66, -0.64, 43.48], [-13.59, 3.09, 41.08], [-12.79, -1.79, 41.11], [-8.86, 0.94, 41.17], [-9.86, -1.68, 41.17], [-13.29, -0.94, 38.55], [-8.16, 4.57, 39.5], [-12.51, 1.68, 38.86], [-9.73, 2.19, 38.86]], "relaxed_positions_A": [[-13.17, 0.0, 7.04], [-10.98, 1.27, 8.75], [-13.18, 2.54, 10.81], [-13.18, 0.0, 12.85], [-10.98, 1.27, 14.57], [-13.18, 2.54, 17.58], [-10.98, 3.8, 19.3], [-10.98, 1.27, 21.34], [-13.18, 2.54, 23.38], [-10.98, 3.8, 25.1], [-10.98, 1.27, 28.11], [-13.18, 2.54, 29.83], [-13.17, -0.04, 31.95], [-10.96, 1.27, 33.98], [-13.15, 2.5, 35.8], [-8.78, 0.0, 7.04], [-6.58, 1.27, 8.75], [-8.78, 2.54, 10.81], [-8.79, 0.0, 12.85], [-6.59, 1.27, 14.57], [-8.79, 2.54, 17.58], [-6.59, 3.8, 19.3], [-6.59, 1.27, 21.34], [-8.79, 2.54, 23.38], [-6.59, 3.8, 25.1], [-6.59, 1.27, 28.11], [-8.79, 2.54, 29.83], [-8.83, 0.05, 31.84], [-6.56, 1.29, 33.8], [-8.68, 2.59, 35.51], [-10.98, 3.81, 7.04], [-8.78, 5.08, 8.75], [-10.98, -1.26, 10.81], [-10.98, 3.8, 12.85], [-8.79, 5.07, 14.57], [-10.98, -1.27, 17.58], [-8.79, 0.0, 19.3], [-8.79, 5.07, 21.34], [-10.98, -1.27, 23.38], [-8.79, 0.0, 25.1], [-8.79, 5.07, 28.11], [-10.98, -1.27, 29.83], [-11.02, 3.79, 31.88], [-8.79, 5.11, 33.82], [-10.9, -1.29, 35.65], [-4.39, 0.0, 7.04], [-2.19, 1.27, 8.75], [-4.39, 2.54, 10.81], [-4.39, 0.0, 12.85], [-2.2, 1.27, 14.57], [-4.39, 2.54, 17.58], [-2.2, 3.8, 19.3], [-2.2, 1.27, 21.34], [-4.39, 2.54, 23.38], [-2.2, 3.8, 25.1], [-2.2, 1.27, 28.11], [-4.39, 2.54, 29.83], [-4.39, -0.03, 31.81], [-2.22, 1.22, 33.9], [-4.4, 2.5, 35.61], [-6.58, 3.81, 7.04], [-4.39, 5.08, 8.75], [-6.59, -1.26, 10.81], [-6.59, 3.8, 12.85], [-4.39, 5.07, 14.57], [-6.59, -1.27, 17.58], [-4.39, 0.0, 19.3], [-4.39, 5.07, 21.34], [-6.59, -1.27, 23.38], [-4.39, 0.0, 25.1], [-4.39, 5.07, 28.11], [-6.59, -1.27, 29.83], [-6.58, 3.83, 31.79], [-4.41, 5.05, 33.9], [-6.63, -1.19, 35.52], [-15.37, -3.8, 7.04], [-13.17, -2.53, 8.75], [-15.37, -1.26, 10.81], [-15.38, -3.8, 12.85], [-13.18, -2.54, 14.57], [-15.38, -1.27, 17.58], [-13.18, 0.0, 19.3], [-13.18, -2.54, 21.34], [-15.38, -1.27, 23.38], [-13.18, 0.0, 25.1], [-13.18, -2.54, 28.11], [0.0, 2.54, 29.83], [-15.35, 3.77, 31.9], [-13.17, -2.53, 34.0], [-0.09, 2.47, 35.64], [-2.19, 3.81, 7.04], [-15.37, 1.27, 8.75], [-2.19, 6.34, 10.81], [-2.2, 3.8, 12.85], [0.0, 5.07, 14.57], [-2.2, 6.34, 17.58], [0.0, 7.61, 19.3], [0.0, 5.07, 21.34], [-2.2, 6.34, 23.38], [0.0, 7.61, 25.1], [-15.38, 1.27, 28.11], [-2.2, 6.34, 29.83], [-2.15, 3.8, 31.91], [-0.04, 5.02, 33.96], [-2.26, 6.27, 35.62], [-5.9, 1.28, 59.64], [-4.23, 3.72, 58.94], [-0.82, 6.21, 59.03], [-1.84, 3.97, 60.18], [-6.01, 5.05, 57.35], [-1.27, 3.2, 57.59], [-4.89, 0.02, 57.37], [-2.09, 0.4, 57.34], [-2.12, 4.12, 55.09], [-1.05, 6.72, 55.09], [-4.95, 3.86, 55.05], [-5.94, 1.22, 55.04], [-2.09, 0.27, 52.78], [-4.89, 0.06, 52.74], [-1.1, 2.9, 52.77], [-5.97, 5.07, 52.74], [-5.97, 1.27, 50.46], [-4.89, 3.86, 50.47], [-1.1, 6.71, 50.43], [-2.09, 4.07, 50.42], [-5.94, 5.02, 48.16], [-1.05, 2.91, 48.12], [-4.95, 0.05, 48.15], [-2.12, 0.32, 48.12], [-2.12, 4.12, 45.84], [-1.05, 6.72, 45.85], [-4.95, 3.86, 45.81], [-5.94, 1.22, 45.8], [-2.09, 0.27, 43.54], [-4.89, 0.06, 43.49], [-1.1, 2.9, 43.53], [-5.97, 5.07, 43.5], [-6.02, 1.3, 41.25], [-5.01, 3.98, 41.14], [-1.03, 6.72, 41.2], [-2.13, 4.12, 41.22], [-5.66, 4.8, 38.61], [-0.44, 2.75, 39.59], [-4.7, -0.45, 39.56], [-2.09, 0.4, 38.97], [-13.59, 3.18, 59.64], [-11.92, -1.99, 58.94], [-8.51, 0.5, 59.03], [-9.53, -1.74, 60.18], [-13.7, -0.66, 57.35], [-8.96, 5.1, 57.59], [-12.58, 1.93, 57.37], [-9.78, 2.3, 57.34], [-9.81, -1.59, 55.09], [-8.74, 1.01, 55.09], [-12.63, -1.85, 55.05], [-13.62, 3.12, 55.04], [-9.78, 2.17, 52.78], [-12.58, 1.96, 52.74], [-8.79, 4.81, 52.77], [-13.66, -0.63, 52.74], [-13.66, 3.17, 50.46], [-12.58, -1.84, 50.47], [-8.79, 1.0, 50.43], [-9.78, -1.63, 50.42], [-13.62, -0.68, 48.16], [-8.73, 4.82, 48.12], [-12.64, 1.95, 48.15], [-9.81, 2.22, 48.12], [-9.81, -1.59, 45.84], [-8.74, 1.01, 45.85], [-12.63, -1.85, 45.81], [-13.62, 3.12, 45.8], [-9.78, 2.17, 43.54], [-12.58, 1.96, 43.49], [-8.79, 4.81, 43.53], [-13.66, -0.63, 43.5], [-13.59, 3.13, 41.13], [-12.78, -1.77, 41.12], [-8.85, 0.93, 41.2], [-9.86, -1.68, 41.2], [-13.33, -0.9, 38.58], [-8.2, 4.55, 39.5], [-12.49, 1.67, 38.99], [-9.72, 2.18, 38.88]], "largest_force_eV_per_A": 0.036}, "notes_on_the_results": {"warnings": ["Spin–orbit coupling may close or invert Bi₂Te₃'s gap, so its edges may be out by a few tenths of an eV.", "The comparison with measurements had no search of the whole zone, and took every spin–orbit shift from r²SCAN, so it doesn't test how the edges of Bi₂Te₃ are found here."], "why_null": "Values of valence_offset_eV, conduction_offset_eV, interface_dipole_eV and alignment that aren't known to be sound are left out."}, "run_times": ["structure search with the learned potential PET-MAD and D3 (185 atoms): 258 s on 16 vCPUs (AMD EPYC).", "r²SCAN+rVV10 potentials and edges of a bulk crystal in our DFT code, 2 runs (5 to 8 atoms): 6 to 7 s each on 16 vCPUs (AMD EPYC).", "HSE06 band edges of a bulk crystal in our DFT code, 2 runs (5 to 8 atoms): 10 to 16 s each on 16 vCPUs (AMD EPYC).", "r²SCAN+rVV10 relaxation of a slab in our DFT code, 3 runs (80 to 185 atoms): 40 to 700 s each on 16 vCPUs (AMD EPYC, Intel Xeon).", "r²SCAN+rVV10 single point of a slab in our DFT code (185 atoms): 436 s on 60 vCPUs (Intel Xeon).", "r²SCAN+rVV10 single point of a slab in our DFT code, 2 runs (80 to 105 atoms): 106 to 132 s each on 16 vCPUs (AMD EPYC, Intel Xeon).", "HSE06 band edges of Bi₂Te₃, at listed points and over the zone, in our DFT code (5 atoms): 14 s on 16 vCPUs (AMD EPYC).", "HSE06 band edges of Bi₂Te₃ over the zone, without and with spin–orbit coupling, each started from r²SCAN, in our DFT code (5 atoms): 174 s on 16 vCPUs (Intel Xeon).", "HSE06 band edges of AgInTe₂, at listed points and over the zone, in our DFT code (8 atoms): 22 s on 16 vCPUs (Intel Xeon)."]}